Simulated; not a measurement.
{"material": "Fm-3m Ca(110) on C2/m Al₂O₃(100)", "family": "metals on semiconductors and insulators", "design": {"substrate": "Al2O3 C2/m", "film": "Ca", "fit": 1}, "method": "One abrupt interface between two stoichiometric slabs in vacuum, at 0 K, with the film strained to the substrate. Indices are on the axes of each space group's standard setting. Each crystal was relaxed beforehand in r²SCAN+rVV10 in VASP. The learned potential PET-MAD ranked its faces and endings, and with D3 chose the arrangement, and but for magnetic metals and some other magnets set the film's thinning and inner displacements and each slab's far face, which DFT holds as they are. r²SCAN+rVV10 in our DFT code (PAW, 480 eV, dipole correction) relaxed up to 6 Å on each side of the interface, and the same atoms of each slab alone, for up to three pairs of endings. The values are those of the pair with the highest work of separation less the cost of its two cuts, which is the potential's less what the bare slabs gain in DFT. Band edges are those of the unstrained bulk crystals in HSE06, plus any spin–orbit shift from r²SCAN in VASP, lined up by the atoms' potentials in each slab's middle, and followed to the interface along any field there.", "check_against_measurements": {"summary": "The barriers were compared with published measurements on 249 pairs, whatever face was measured and with a pair's two barriers related by its measured gap, and were 0.45 eV off for electrons and 0.53 for holes (root mean square), with the largest misses on wide gaps. Their differences between two substrates under one metal beat predicting none, though for electrons only narrowly without the gaps of over 5 eV, but those between two metals on one substrate didn't: they were 0.44 eV off against 0.38, though 70% of those measured at 0.2 eV or more had the right sign. The works were compared with those of 62 pairs, mostly from liquid drops on ceramics or glass and then raised by 28% (the median by which the solid metals' calculated surface energies exceed their liquids' measured surface tensions), and were 0.76 J/m² too high on average, most of all on nitrides, SiC and diamond, and their differences were worse than predicting none (1.04 against 0.54 J/m²). The dipole is unchecked. Where two metals' barriers were calculated to differ by 0.65 eV or more, the measured difference was typically a third of that, so a ranking of metals is the calculation's, and may not hold in real contacts. The 25 electron barriers that were calculated at 0.6 eV or less, with 1.5 eV or more for holes, were 0.5 eV too low on average. About a fifth of the library was added after this comparison: most of its magnets, ordered alloys and semimetals, every crystal of over 24 atoms, and those with Pr, Nd or a noble gas. Eleven electron barriers with those metals, seven of them Cr's, were then 0.77 eV off, or 0.43 without Cr on BN, which was 2.2 eV too low. Three more were stopped unfinished.", "properties": {"electron barrier": {"bar": "missed, with an error in a change of substrate of 0.63 eV, against a bar of 0.40 and 1.31 for predicting no change", "least_change_taken_as_resolved": "0.65 eV"}, "hole barrier": {"bar": "missed, with an error in a change of substrate of 0.80 eV, against a bar of 0.40 and 1.71 for predicting no change", "least_change_taken_as_resolved": "0.8 eV"}}, "failed": {"a barrier's change between two metals on one substrate": "an error of 0.44 eV, against a bar of 0.40 and 0.38 for predicting no change", "work of separation": "an error in a change of 1.04 J/m², against a bar of 0.45 and 0.54 for predicting no change"}}, "known_limit": "Against measurements of liquid metals on crystals with a gap, this method's works of separation did worse than predicting no change. They are those of ideal, clean faces, and can be many times the measured ones, above all on diamond, SiC and nitrides. Our DFT code often warns that a k-mesh, which is shifted off Γ, lacks the crystal's symmetry. For 107 bulk crystals with that warning, the HSE06 gaps were within 0.1 eV of VASP's. Its effect on the slabs is untested.", "warnings": ["Nothing tests whether the two crystals would react, or whether this interface could be grown. Other faces, endings or oxygen contents can give very different values."], "substrate": {"formula": "Al2O3", "space_group": "C2/m", "lattice_lengths_A": [11.754, 2.903, 5.61], "face": "(100)", "cells_in_the_ending": 1, "outer_planes_before_relaxing": "AlO₂, Al at 0.9 Å, O₂ at 2.0 Å", "hse06_gap_eV": 6.64, "r2scan_rvv10_gap_without_spin_orbit_coupling_eV": 5.57, "spin_orbit_coupling_included": false, "bare_ionisation_energy_eV": 7.94, "bare_electron_affinity_eV": 1.3}, "film": {"formula": "Ca", "space_group": "Fm-3m", "lattice_lengths_A": [5.555, 5.555, 5.555], "face": "(110)", "cells_in_the_ending": 1, "outer_planes_before_relaxing": "Ca, Ca at 2.0 Å", "note": "The lattice lengths are the unstrained crystal's, and the bare levels the strained film's.", "bare_work_function_eV": 2.92}, "fit": "3 cells of Ca(110) on 4 of Al₂O₃(100), with [001] along [001], in 65.1 Å² and 178 atoms; the film is strained by +1.0% and −1.5% in the plane and −0.2% along its normal", "values": {"electron_barrier_eV": 1.04, "hole_barrier_eV": 5.6, "work_of_separation_J_per_m2": 0.57, "shortest_distance_across_A": 2.47, "interface_dipole_eV": 0.58}, "standard_errors": {}, "definitions": {"electron_barrier_eV": "The substrate's conduction edge less the Fermi level.", "hole_barrier_eV": "The Fermi level less the substrate's valence edge.", "work_of_separation_J_per_m2": "The energy to part the interface into two relaxed slabs, with the film still strained.", "shortest_distance_across_A": "The shortest distance between an atom of the substrate and one of the film.", "interface_dipole_eV": "How far joining raises the film's levels against the substrate's, from where a common vacuum level puts them."}, "search": ["the learned potential PET-MAD, with D3's dispersion, relaxed 32 placings, and has a work of separation of 0.75 J/m² for this one", "Al₂O₃ ends, before relaxing and in one cell of its face, in AlO₂, Al at 0.9 Å, O₂ at 2.0 Å"], "other_endings": [], "bonding": "shortest distance across 2.47 Å (Ca–O, the film's atom first); contacts within 1.17 times their covalent radii and 0.7 Å of both atoms' shortest: Ca–O 9.2 per nm² at 2.47–2.75 Å, Ca–Al 7.7 per nm² at 3.11–3.37 Å", "structure": {"cell_A": [[0.0, 5.61, 0.0], [-11.611, 0.0, 0.0], [0.0, 0.0, 46.08]], "symbols": "O O Al Al O O Al Al O O O O Al Al O O Al Al O O O O Al Al O O Al Al O O O O Al Al O O Al Al O O O O Al Al O O Al Al O O O O Al Al O O Al Al O O O O Al Al O O Al Al O O O O Al Al O O Al Al O O O O Al Al O O Al Al O O O O Al Al O O Al Al O O O O Al Al O O Al Al O O O O Al Al O O Al Al O O O O Al Al O O Al Al O O O O Al Al O O Al Al O O O O Al Al O O Al Al O O O O Al Al O O Al Al O O Ca Ca Ca Ca Ca Ca Ca Ca Ca Ca Ca Ca Ca Ca Ca Ca Ca Ca", "substrate_atoms": 160, "positions_from_the_learned_potential_A": [[-7.26, 1.14, 6.64], [-7.26, 4.31, 6.66], [-8.71, 5.53, 6.9], [-7.26, 2.72, 7.48], [-8.71, 2.7, 8.49], [-8.71, 5.56, 8.71], [-7.26, 5.52, 9.68], [-8.71, 2.8, 10.37], [-7.26, 3.97, 10.47], [-7.26, 1.45, 10.57], [-8.71, 2.64, 12.32], [-5.81, 0.11, 12.45], [-7.26, 1.28, 12.49], [-8.71, 4.16, 13.26], [-7.26, 4.11, 14.24], [-7.26, 1.41, 14.35], [-8.71, 1.36, 15.33], [-7.26, 4.23, 16.1], [-8.71, 5.41, 16.14], [-5.81, 2.88, 16.27], [-7.26, 4.06, 18.02], [-7.26, 1.53, 18.15], [-8.71, 2.71, 18.19], [-7.26, 5.59, 18.96], [-8.71, 5.54, 19.94], [-8.71, 2.83, 20.05], [-7.26, 2.78, 21.03], [-8.71, 0.05, 21.8], [-7.26, 1.23, 21.84], [-7.26, 4.31, 21.97], [-8.7, 5.47, 23.73], [-5.79, 2.95, 23.91], [-7.25, 4.13, 23.86], [-8.69, 1.4, 24.6], [-7.27, 1.36, 25.66], [-7.27, 4.24, 25.75], [-5.82, 4.21, 26.72], [-7.29, 1.4, 27.48], [-5.91, 2.72, 27.73], [-5.93, 0.08, 27.76], [-4.35, 1.14, 6.64], [-4.35, 4.31, 6.66], [-5.81, 5.53, 6.9], [-4.35, 2.72, 7.48], [-5.81, 2.7, 8.49], [-5.8, 5.56, 8.71], [-4.35, 5.52, 9.68], [-5.8, 2.8, 10.37], [-4.35, 3.97, 10.47], [-4.35, 1.45, 10.57], [-5.81, 2.64, 12.32], [-2.9, 0.11, 12.45], [-4.35, 1.28, 12.49], [-5.81, 4.16, 13.26], [-4.35, 4.11, 14.24], [-4.35, 1.41, 14.35], [-5.81, 1.36, 15.33], [-4.35, 4.23, 16.1], [-5.81, 5.41, 16.14], [-2.9, 2.88, 16.27], [-4.35, 4.06, 18.02], [-4.35, 1.53, 18.15], [-5.81, 2.71, 18.19], [-4.35, 5.59, 18.96], [-5.81, 5.54, 19.94], [-5.81, 2.83, 20.05], [-4.35, 2.78, 21.03], [-5.81, 0.05, 21.8], [-4.35, 1.23, 21.84], [-4.35, 4.31, 21.97], [-5.79, 5.49, 23.77], [-2.91, 2.95, 23.91], [-4.35, 4.13, 23.88], [-5.77, 1.4, 24.72], [-4.35, 1.37, 25.8], [-4.35, 4.24, 25.8], [-2.88, 4.2, 26.72], [-4.35, 1.42, 27.84], [-2.79, 2.72, 27.73], [-2.77, 0.07, 27.76], [-1.45, 1.14, 6.64], [-1.45, 4.31, 6.66], [-2.9, 5.53, 6.9], [-1.45, 2.72, 7.48], [-2.9, 2.7, 8.49], [-2.9, 5.56, 8.71], [-1.45, 5.52, 9.68], [-2.9, 2.8, 10.37], [-1.45, 3.97, 10.47], [-1.45, 1.45, 10.57], [-2.9, 2.64, 12.32], [-0.0, 0.11, 12.45], [-1.45, 1.28, 12.49], [-2.9, 4.16, 13.26], [-1.45, 4.11, 14.24], [-1.45, 1.41, 14.35], [-2.9, 1.36, 15.33], [-1.45, 4.23, 16.1], [-2.9, 5.41, 16.14], [-0.0, 2.88, 16.27], [-1.45, 4.06, 18.02], [-1.45, 1.53, 18.15], [-2.9, 2.71, 18.19], [-1.45, 5.59, 18.96], [-2.9, 5.54, 19.94], [-2.9, 2.83, 20.05], [-1.45, 2.78, 21.03], [-2.9, 0.05, 21.8], [-1.45, 1.23, 21.84], [-1.45, 4.31, 21.97], [-2.91, 5.49, 23.77], [-0.01, 2.96, 23.85], [-1.46, 4.13, 23.86], [-2.93, 1.4, 24.73], [-1.43, 1.36, 25.66], [-1.44, 4.24, 25.76], [-11.61, 4.2, 26.72], [-1.41, 1.4, 27.49], [-11.56, 2.65, 27.65], [-11.53, 0.1, 27.72], [-10.16, 1.14, 6.64], [-10.16, 4.31, 6.66], [-11.61, 5.53, 6.9], [-10.16, 2.72, 7.48], [-11.61, 2.7, 8.49], [-11.61, 5.56, 8.71], [-10.16, 5.52, 9.68], [-11.61, 2.8, 10.37], [-10.16, 3.97, 10.47], [-10.16, 1.45, 10.57], [-11.61, 2.64, 12.32], [-8.71, 0.11, 12.45], [-10.16, 1.28, 12.49], [0.0, 4.16, 13.26], [-10.16, 4.11, 14.24], [-10.16, 1.41, 14.35], [0.0, 1.36, 15.33], [-10.16, 4.23, 16.1], [0.0, 5.41, 16.14], [-8.71, 2.88, 16.27], [-10.16, 4.06, 18.02], [-10.16, 1.53, 18.15], [0.0, 2.71, 18.19], [-10.16, 5.59, 18.96], [0.0, 5.54, 19.94], [0.0, 2.83, 20.05], [-10.16, 2.78, 21.03], [0.0, 0.05, 21.8], [-10.16, 1.23, 21.84], [-10.16, 4.31, 21.97], [-0.01, 5.47, 23.73], [-8.7, 2.96, 23.85], [-10.16, 4.13, 23.85], [-0.01, 1.4, 24.6], [-10.16, 1.36, 25.58], [-10.16, 4.23, 25.75], [-8.71, 4.2, 26.72], [-10.16, 1.41, 27.37], [-8.75, 2.65, 27.64], [-8.78, 0.11, 27.72], [-8.26, 1.58, 39.44], [-6.32, 4.38, 37.56], [-8.25, 1.58, 35.63], [-6.3, 4.38, 33.67], [-8.22, 1.6, 31.79], [-6.17, 4.34, 29.77], [-0.52, 1.58, 39.44], [-10.19, 4.38, 37.56], [-0.51, 1.58, 35.63], [-10.17, 4.4, 33.63], [-0.5, 1.6, 31.79], [-10.17, 4.55, 29.69], [-4.39, 1.58, 39.44], [-2.45, 4.38, 37.56], [-4.38, 1.58, 35.63], [-2.43, 4.38, 33.67], [-4.36, 1.54, 31.73], [-2.54, 4.34, 29.77]], "relaxed_positions_A": [[-7.26, 1.14, 6.64], [-7.26, 4.31, 6.66], [-8.71, 5.53, 6.9], [-7.26, 2.72, 7.48], [-8.71, 2.7, 8.49], [-8.71, 5.56, 8.71], [-7.26, 5.52, 9.68], [-8.71, 2.8, 10.37], [-7.26, 3.97, 10.47], [-7.26, 1.45, 10.57], [-8.71, 2.64, 12.32], [-5.81, 0.11, 12.45], [-7.26, 1.28, 12.49], [-8.71, 4.16, 13.26], [-7.26, 4.11, 14.24], [-7.26, 1.41, 14.35], [-8.71, 1.36, 15.33], [-7.26, 4.23, 16.1], [-8.71, 5.41, 16.14], [-5.81, 2.88, 16.27], [-7.26, 4.06, 18.02], [-7.26, 1.53, 18.15], [-8.71, 2.71, 18.19], [-7.26, 5.59, 18.96], [-8.71, 5.54, 19.94], [-8.71, 2.83, 20.05], [-7.26, 2.78, 21.03], [-8.71, 0.05, 21.8], [-7.26, 1.23, 21.84], [-7.26, 4.31, 21.97], [-8.7, 5.48, 23.72], [-5.8, 2.94, 23.87], [-7.25, 4.12, 23.88], [-8.7, 1.4, 24.66], [-7.27, 1.36, 25.68], [-7.26, 4.24, 25.73], [-5.82, 4.21, 26.7], [-7.29, 1.41, 27.56], [-5.87, 2.71, 27.68], [-5.88, 0.08, 27.72], [-4.35, 1.14, 6.64], [-4.35, 4.31, 6.66], [-5.81, 5.53, 6.9], [-4.35, 2.72, 7.48], [-5.81, 2.7, 8.49], [-5.8, 5.56, 8.71], [-4.35, 5.52, 9.68], [-5.8, 2.8, 10.37], [-4.35, 3.97, 10.47], [-4.35, 1.45, 10.57], [-5.81, 2.64, 12.32], [-2.9, 0.11, 12.45], [-4.35, 1.28, 12.49], [-5.81, 4.16, 13.26], [-4.35, 4.11, 14.24], [-4.35, 1.41, 14.35], [-5.81, 1.36, 15.33], [-4.35, 4.23, 16.1], [-5.81, 5.41, 16.14], [-2.9, 2.88, 16.27], [-4.35, 4.06, 18.02], [-4.35, 1.53, 18.15], [-5.81, 2.71, 18.19], [-4.35, 5.59, 18.96], [-5.81, 5.54, 19.94], [-5.81, 2.83, 20.05], [-4.35, 2.78, 21.03], [-5.81, 0.05, 21.8], [-4.35, 1.23, 21.84], [-4.35, 4.31, 21.97], [-5.8, 5.49, 23.75], [-2.91, 2.94, 23.88], [-4.35, 4.12, 23.89], [-5.79, 1.39, 24.73], [-4.36, 1.36, 25.76], [-4.35, 4.25, 25.75], [-2.89, 4.21, 26.7], [-4.35, 1.43, 27.77], [-2.84, 2.72, 27.68], [-2.82, 0.08, 27.72], [-1.45, 1.14, 6.64], [-1.45, 4.31, 6.66], [-2.9, 5.53, 6.9], [-1.45, 2.72, 7.48], [-2.9, 2.7, 8.49], [-2.9, 5.56, 8.71], [-1.45, 5.52, 9.68], [-2.9, 2.8, 10.37], [-1.45, 3.97, 10.47], [-1.45, 1.45, 10.57], [-2.9, 2.64, 12.32], [0.0, 0.11, 12.45], [-1.45, 1.28, 12.49], [-2.9, 4.16, 13.26], [-1.45, 4.11, 14.24], [-1.45, 1.41, 14.35], [-2.9, 1.36, 15.33], [-1.45, 4.23, 16.1], [-2.9, 5.41, 16.14], [0.0, 2.88, 16.27], [-1.45, 4.06, 18.02], [-1.45, 1.53, 18.15], [-2.9, 2.71, 18.19], [-1.45, 5.59, 18.96], [-2.9, 5.54, 19.94], [-2.9, 2.83, 20.05], [-1.45, 2.78, 21.03], [-2.9, 0.05, 21.8], [-1.45, 1.23, 21.84], [-1.45, 4.31, 21.97], [-2.91, 5.49, 23.75], [-0.0, 2.94, 23.84], [-1.45, 4.12, 23.88], [-2.92, 1.39, 24.73], [-1.44, 1.36, 25.68], [-1.44, 4.24, 25.73], [-11.61, 4.21, 26.71], [-1.42, 1.41, 27.56], [-11.58, 2.68, 27.62], [-11.56, 0.11, 27.69], [-10.16, 1.14, 6.64], [-10.16, 4.31, 6.66], [-11.61, 5.53, 6.9], [-10.16, 2.72, 7.48], [-11.61, 2.7, 8.49], [-11.61, 5.56, 8.71], [-10.16, 5.52, 9.68], [-11.61, 2.8, 10.37], [-10.16, 3.97, 10.47], [-10.16, 1.45, 10.57], [-11.61, 2.64, 12.32], [-8.71, 0.11, 12.45], [-10.16, 1.28, 12.49], [0.0, 4.16, 13.26], [-10.16, 4.11, 14.24], [-10.16, 1.41, 14.35], [0.0, 1.36, 15.33], [-10.16, 4.23, 16.1], [0.0, 5.41, 16.14], [-8.71, 2.88, 16.27], [-10.16, 4.06, 18.02], [-10.16, 1.53, 18.15], [0.0, 2.71, 18.19], [-10.16, 5.59, 18.96], [0.0, 5.54, 19.94], [0.0, 2.83, 20.05], [-10.16, 2.78, 21.03], [0.0, 0.05, 21.8], [-10.16, 1.23, 21.84], [-10.16, 4.31, 21.97], [-0.0, 5.48, 23.72], [-8.7, 2.94, 23.84], [-10.16, 4.12, 23.88], [-0.01, 1.4, 24.66], [-10.16, 1.36, 25.63], [-10.16, 4.24, 25.74], [-8.71, 4.21, 26.71], [-10.16, 1.43, 27.5], [-8.74, 2.68, 27.62], [-8.76, 0.11, 27.69], [-8.26, 1.58, 39.37], [-6.32, 4.38, 37.48], [-8.24, 1.59, 35.56], [-6.3, 4.39, 33.61], [-8.25, 1.6, 31.67], [-6.2, 4.38, 29.79], [-0.52, 1.58, 39.37], [-10.19, 4.38, 37.48], [-0.5, 1.59, 35.56], [-10.17, 4.4, 33.58], [-0.47, 1.6, 31.67], [-10.17, 4.5, 29.72], [-4.39, 1.58, 39.37], [-2.44, 4.38, 37.48], [-4.37, 1.59, 35.56], [-2.43, 4.39, 33.61], [-4.36, 1.56, 31.67], [-2.52, 4.38, 29.79]], "largest_force_eV_per_A": 0.15}, "run_times": ["structure search with the learned potential PET-MAD and D3 (178 atoms): 493 s on 16 vCPUs (AMD EPYC).", "r²SCAN+rVV10 potentials and edges of a bulk crystal in our DFT code (10 atoms): 5 s on 16 vCPUs (Intel Xeon).", "HSE06 band edges of a bulk crystal in our DFT code (10 atoms): 27 s on 16 vCPUs (Intel Xeon).", "r²SCAN+rVV10 relaxation of a slab in our DFT code (178 atoms): 1,062 s on 16 vCPUs (AMD EPYC).", "r²SCAN+rVV10 single point of a slab in our DFT code, 2 runs (160 to 178 atoms): 189 to 352 s each on 16 vCPUs (AMD EPYC, Intel Xeon).", "r²SCAN+rVV10 relaxation of a slab in our DFT code (160 atoms): 92 s on 16 vCPUs (AMD EPYC).", "r²SCAN+rVV10 relaxation of a slab in our DFT code (18 atoms): 61 s on 16 vCPUs (Intel Xeon).", "r²SCAN+rVV10 single point of a slab in our DFT code (18 atoms): 44 s on 16 vCPUs (AMD EPYC)."]}